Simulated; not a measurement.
{"material": "Fm-3m Co₂FeSi(110) on R3c BiFeO₃(11-20)", "family": "metals on semiconductors and insulators", "design": {"substrate": "BiFeO3", "film": "Co2FeSi", "fit": 1}, "method": "One abrupt interface between two stoichiometric slabs in vacuum, at 0 K, with the film strained to the substrate. Indices are on the axes of each space group's standard setting. Each crystal was relaxed beforehand in r²SCAN+rVV10 in VASP. The learned potential PET-MAD ranked its faces and endings, and with D3 chose the arrangement, and but for magnetic metals and some other magnets set the film's thinning and inner displacements and each slab's far face, which DFT holds as they are. r²SCAN+rVV10 in our DFT code (PAW, 480 eV, dipole correction) relaxed up to 6 Å on each side of the interface, and the same atoms of each slab alone, for up to three pairs of endings. The values are those of the pair with the highest work of separation less the cost of its two cuts, which is the potential's less what the bare slabs gain in DFT. Band edges are those of the unstrained bulk crystals in HSE06, plus any spin–orbit shift from r²SCAN in VASP, lined up by the atoms' potentials in each slab's middle, and followed to the interface along any field there.", "check_against_measurements": {"summary": "The barriers were compared with published measurements on 249 pairs, whatever face was measured and with a pair's two barriers related by its measured gap, and were 0.45 eV off for electrons and 0.53 for holes (root mean square), with the largest misses on wide gaps. Their differences between two substrates under one metal beat predicting none, though for electrons only narrowly without the gaps of over 5 eV, but those between two metals on one substrate didn't: they were 0.44 eV off against 0.38, though 70% of those measured at 0.2 eV or more had the right sign. The works were compared with those of 62 pairs, mostly from liquid drops on ceramics or glass and then raised by 28% (the median by which the solid metals' calculated surface energies exceed their liquids' measured surface tensions), and were 0.76 J/m² too high on average, most of all on nitrides, SiC and diamond, and their differences were worse than predicting none (1.04 against 0.54 J/m²). The dipole is unchecked. Where two metals' barriers were calculated to differ by 0.65 eV or more, the measured difference was typically a third of that, so a ranking of metals is the calculation's, and may not hold in real contacts. The 25 electron barriers that were calculated at 0.6 eV or less, with 1.5 eV or more for holes, were 0.5 eV too low on average. About a fifth of the library was added after this comparison: most of its magnets, ordered alloys and semimetals, every crystal of over 24 atoms, and those with Pr, Nd or a noble gas. Eleven electron barriers with those metals, seven of them Cr's, were then 0.77 eV off, or 0.43 without Cr on BN, which was 2.2 eV too low. Three more were stopped unfinished.", "properties": {"electron barrier": {"bar": "missed, with an error in a change of substrate of 0.63 eV, against a bar of 0.40 and 1.31 for predicting no change", "least_change_taken_as_resolved": "0.65 eV"}, "hole barrier": {"bar": "missed, with an error in a change of substrate of 0.80 eV, against a bar of 0.40 and 1.71 for predicting no change", "least_change_taken_as_resolved": "0.8 eV"}}, "failed": {"a barrier's change between two metals on one substrate": "an error of 0.44 eV, against a bar of 0.40 and 0.38 for predicting no change", "work of separation": "an error in a change of 1.04 J/m², against a bar of 0.45 and 0.54 for predicting no change"}}, "known_limit": "Against measurements of liquid metals on crystals with a gap, this method's works of separation did worse than predicting no change. They are those of ideal, clean faces, and can be many times the measured ones, above all on diamond, SiC and nitrides. Our DFT code often warns that a k-mesh, which is shifted off Γ, lacks the crystal's symmetry. For 107 bulk crystals with that warning, the HSE06 gaps were within 0.1 eV of VASP's. Its effect on the slabs is untested.", "warnings": ["r²SCAN often makes a magnetic metal's moments too large, as it may Co₂FeSi's.", "HSE06 can miss a magnet's gap by over 1 eV. It makes those of iron(III)'s and chromium(III)'s oxides too wide, and those of manganese(II)'s compounds too narrow.", "Only one relative direction of the two magnets' spins was tried.", "Nothing tests how far the two crystals would react in time, or whether this interface could be grown. Other faces, endings or oxygen contents can give very different values."], "caution": "Some of these results are doubtful; see the notes after them.", "substrate": {"formula": "BiFeO3", "space_group": "R3c", "lattice_lengths_A": [5.558, 5.558, 13.717], "face": "(11-20)", "cells_in_the_ending": 1, "outer_planes_before_relaxing": "O, O at 0.4 Å, O at 1.1 Å, Bi₂Fe₂ at 1.5 Å (the cut goes through a plane of O₃, and leaves it partly filled, with O)", "on_the_relaxed_bare_face": "each element's outermost atom lies at a depth of 0.0 Å for O, 1.1 Å for Bi and 1.4 Å for Fe", "space_group_note": "The group is that without the spins. The cell was relaxed in a magnetic order of lower symmetry.", "hse06_gap_eV": 3.38, "r2scan_rvv10_gap_without_spin_orbit_coupling_eV": 1.89, "spin_orbit_coupling_included": false, "bare_ionisation_energy_eV": 7.32, "bare_electron_affinity_eV": 3.94}, "film": {"formula": "Co2FeSi", "space_group": "Fm-3m", "lattice_lengths_A": [5.587, 5.587, 5.587], "face": "(110)", "cells_in_the_ending": 1, "outer_planes_before_relaxing": "Co₂FeSi, Co₂FeSi at 2.0 Å", "on_the_relaxed_bare_face": "each element's outermost atom lies at a depth of 0.0 Å for Si, 0.0 Å for Fe and 0.1 Å for Co", "note": "The lattice lengths are the unstrained crystal's, and the bare levels the strained film's.", "bare_work_function_eV": 4.95}, "fit": "2 cells of Co₂FeSi(110) on 1 of BiFeO₃(11-20), with [001] along [1-10-1], in 44.0 Å² and 118 atoms; the film is strained by +0.2% and −0.5% in the plane and +0.2% along its normal", "values": {"electron_barrier_eV": 1.24, "hole_barrier_eV": 2.14, "work_of_separation_J_per_m2": 1.92, "shortest_distance_across_A": 1.85, "interface_dipole_eV": -0.24}, "standard_errors": {"work_of_separation_J_per_m2": 0.09, "electron_barrier_eV": 0.12, "hole_barrier_eV": 0.12, "interface_dipole_eV": 0.18, "shortest_distance_across_A": 0.07}, "definitions": {"electron_barrier_eV": "The substrate's conduction edge less the Fermi level.", "hole_barrier_eV": "The Fermi level less the substrate's valence edge.", "work_of_separation_J_per_m2": "The energy to part the interface into two relaxed slabs, with the film still strained.", "shortest_distance_across_A": "The shortest distance between an atom of the substrate and one of the film.", "interface_dipole_eV": "How far joining raises the film's levels against the substrate's, from where a common vacuum level puts them.", "standard_errors": "Rough allowances for tied endings, a field in a slab, charge in r²SCAN's bands or a semimetal's gap on the k-mesh. They aren't statistical, and leave out the method's own error."}, "search": ["the learned potential PET-MAD, with D3's dispersion, relaxed 30 placings of 3 pairs of endings, and has a work of separation of 1.77 J/m² for this one", "BiFeO₃ ends, before relaxing and in one cell of its face, in O, O at 0.4 Å, O at 1.1 Å, Bi₂Fe₂ at 1.5 Å (the cut goes through a plane of O₃, and leaves it partly filled, with O)", "Co₂FeSi ends, before relaxing and in one cell of its face, in Co₂FeSi, Co₂FeSi at 2.0 Å", "the potential has no spin, and was given Ga in place of Fe, Ni in place of Co and Cr in place of Fe", "in the search, magnetic Co₂FeSi kept its bulk's structure throughout"], "other_endings": ["in the same DFT with BiFeO₃ ending in O, O at 0.4 Å, O at 1.3 Å, Bi₂Fe₂ at 1.7 Å (the cut goes through a plane of O₂, and leaves it partly filled, with O), which ranks 0.06 J/m² behind: electron barrier 1.25 eV, hole barrier 2.13 eV, dipole −0.18 eV and work of separation 1.83 J/m², with a bare ionisation energy of 7.25 eV for BiFeO₃ and Fe–O nearest across (its joined cell's furthest atom, of O, moved 0.97 Å)", "in the same DFT with BiFeO₃ ending in O₂, O at 0.9 Å, Bi₂Fe₂ at 1.3 Å, O at 1.7 Å (the cut goes through a plane of O₃, and leaves it partly filled, with O₂), which ranks 0.12 J/m² behind: electron barrier 1.01 eV, hole barrier 2.37 eV, dipole +0.13 eV and work of separation 1.74 J/m², with a bare ionisation energy of 7.19 eV for BiFeO₃ and Si–O nearest across (its joined cell's furthest atom, of O, moved 0.70 Å)", "another pair of endings ties with the first, in this ranking or in the potential's alone, so its values could have come first"], "bonding": "shortest distance across 1.85 Å (Fe–O, the film's atom first); contacts within 1.17 times their covalent radii and 0.7 Å of both atoms' shortest: Fe–O 4.5 per nm² at 1.85–1.87 Å, Co–O 2.3 per nm² at 2.08 Å, Co–Bi 4.5 per nm² at 2.69–2.74 Å", "magnetism": ["bulk BiFeO₃ is antiferromagnetic, with 4.0 µB on Fe, which came lowest from 6 collinear starts in VASP's r²SCAN before it was relaxed, by 89 meV for each magnetic atom; longer and non-collinear orders weren't tried, and the real crystal's may differ", "in our DFT code's spheres, which differ from VASP's, its magnetic atoms nearest the interface have 3.6 µB on Fe, against 3.5 to 3.7 µB on Fe at the bare face; inside the slab they have 3.7 to 3.8 µB on Fe", "BiFeO₃'s cells are counted as magnetic ones, and its slab's moments needn't cancel", "BiFeO₃'s edges leave out spin–orbit coupling", "bulk Co₂FeSi is ferromagnetic, with 1.5 µB on Co and 3.1 µB on Fe and 6.0 µB for each formula unit, which came lowest from 10 collinear starts in VASP's r²SCAN before it was relaxed, by 186 meV for each magnetic atom; longer and non-collinear orders weren't tried, and the real crystal's may differ", "in our DFT code's spheres, which differ from VASP's, its magnetic atoms nearest the interface have 1.2 to 1.6 µB on Co and 2.8 µB on Fe, against 1.5 µB on Co and 3.2 µB on Fe at the bare face; inside the slab they have 1.4 µB on Co and 3.0 to 3.1 µB on Fe", "with spins started as in the bulk, the joined cell has 68.5 µB, and its parts 69.1"], "moments_of_the_structures_atoms_bohr_magnetons": [-0.18, 0.09, -0.06, 0.0, -0.0, 3.6, -3.5, 0.11, -0.01, 0.07, 0.03, -0.06, -0.07, -0.0, 0.0, 3.69, -3.69, 0.06, 0.05, 0.06, -0.08, -0.06, -0.06, -0.0, 0.0, 3.73, -3.74, 0.07, 0.07, 0.07, -0.06, -0.06, -0.06, -0.0, 0.0, 3.74, -3.74, 0.07, 0.07, 0.06, -0.07, -0.06, -0.07, -0.0, 0.0, 3.74, -3.75, 0.06, 0.04, 0.08, -0.04, -0.08, -0.04, -0.0, 0.0, 3.68, -3.69, 0.02, 0.06, -0.03, -0.06, 0.05, -0.02, -0.02, -0.04, 3.56, -3.6, 0.03, 0.0, 0.12, 1.58, 1.57, 3.1, -0.05, 1.46, 1.47, 3.02, -0.02, 1.45, 1.45, 3.05, -0.02, 1.46, 1.47, 3.03, -0.01, 1.43, 1.36, 3.0, -0.01, 1.17, 1.55, 2.85, -0.03, 1.58, 1.57, 3.1, -0.05, 1.47, 1.47, 3.02, -0.02, 1.45, 1.45, 3.06, -0.02, 1.47, 1.47, 3.03, -0.02, 1.41, 1.36, 3.0, -0.01, 1.16, 1.6, 2.84, -0.03], "structure": {"cell_A": [[5.586, 0.0, 0.0], [0.056, 7.88, 0.0], [0.0, 0.0, 44.8]], "symbols": "O O O Bi Bi Fe Fe O O O O O O Bi Bi Fe Fe O O O O O O Bi Bi Fe Fe O O O O O O Bi Bi Fe Fe O O O O O O Bi Bi Fe Fe O O O O O O Bi Bi Fe Fe O O O O O O Bi Bi Fe Fe O O O Co Co Fe Si Co Co Fe Si Co Co Fe Si Co Co Fe Si Co Co Fe Si Co Co Fe Si Co Co Fe Si Co Co Fe Si Co Co Fe Si Co Co Fe Si Co Co Fe Si Co Co Fe Si", "substrate_atoms": 70, "positions_from_the_learned_potential_A": [[1.24, 6.65, 7.03], [1.95, 2.04, 7.39], [0.56, 4.12, 8.03], [2.81, 3.88, 8.29], [2.51, 0.03, 8.03], [0.45, 2.3, 8.65], [0.47, 5.92, 8.52], [0.59, 0.46, 8.96], [2.13, 5.9, 9.53], [4.46, 2.7, 9.63], [1.82, 2.82, 9.95], [4.9, 6.09, 9.97], [3.37, 0.31, 10.79], [0.01, 0.08, 11.17], [5.61, 4.1, 11.25], [3.13, 6.19, 11.12], [3.16, 2.2, 11.15], [3.43, 4.31, 11.57], [4.88, 2.17, 12.28], [1.76, 6.55, 12.44], [4.55, 6.59, 12.64], [2.11, 2.11, 12.79], [0.61, 4.24, 13.53], [2.86, 3.97, 13.91], [2.83, 0.03, 13.91], [0.33, 2.19, 13.91], [0.36, 6.13, 13.91], [0.58, 0.3, 14.29], [2.14, 6.05, 15.03], [4.52, 2.65, 15.18], [1.73, 2.65, 15.42], [4.93, 6.05, 15.56], [3.37, 0.3, 16.31], [0.04, 0.03, 16.69], [0.07, 3.97, 16.69], [3.15, 6.13, 16.69], [3.13, 2.19, 16.69], [3.4, 4.24, 17.07], [4.9, 2.11, 17.81], [1.76, 6.59, 17.96], [4.55, 6.59, 18.2], [2.11, 2.11, 18.34], [0.61, 4.24, 19.08], [2.86, 3.97, 19.47], [2.83, 0.03, 19.47], [0.33, 2.19, 19.47], [0.36, 6.13, 19.47], [0.58, 0.3, 19.85], [2.14, 6.05, 20.59], [4.57, 2.54, 20.85], [1.74, 2.62, 20.88], [4.94, 6.1, 21.14], [3.32, 0.27, 21.92], [0.04, 0.0, 22.17], [0.08, 3.95, 22.29], [3.12, 6.18, 22.25], [3.1, 2.16, 22.17], [3.39, 4.29, 22.53], [4.6, 2.26, 23.65], [1.54, 6.4, 23.28], [4.41, 6.52, 23.89], [1.84, 2.33, 23.56], [0.55, 4.25, 24.78], [2.85, 4.01, 24.81], [2.9, 0.11, 25.33], [0.43, 2.1, 24.84], [0.44, 6.19, 24.82], [0.56, 0.26, 25.3], [2.05, 6.06, 25.96], [1.92, 2.36, 26.08], [0.62, 2.22, 37.77], [3.41, 2.22, 37.77], [4.82, 4.19, 37.77], [2.03, 4.19, 37.77], [3.43, 4.19, 35.79], [0.63, 4.19, 35.79], [2.02, 2.22, 35.79], [4.81, 2.22, 35.79], [0.62, 2.22, 33.81], [3.41, 2.22, 33.81], [4.82, 4.19, 33.81], [2.03, 4.19, 33.81], [3.43, 4.19, 31.83], [0.63, 4.19, 31.83], [2.02, 2.22, 31.83], [4.81, 2.22, 31.83], [0.62, 2.22, 29.85], [3.41, 2.22, 29.85], [4.82, 4.19, 29.85], [2.03, 4.19, 29.85], [3.43, 4.19, 27.88], [0.63, 4.19, 27.88], [2.02, 2.22, 27.88], [4.81, 2.22, 27.88], [0.65, 6.16, 37.77], [3.44, 6.16, 37.77], [4.8, 0.25, 37.77], [2.0, 0.25, 37.77], [3.4, 0.25, 35.79], [0.61, 0.25, 35.79], [2.04, 6.16, 35.79], [4.84, 6.16, 35.79], [0.65, 6.16, 33.81], [3.44, 6.16, 33.81], [4.8, 0.25, 33.81], [2.0, 0.25, 33.81], [3.4, 0.25, 31.83], [0.61, 0.25, 31.83], [2.04, 6.16, 31.83], [4.84, 6.16, 31.83], [0.65, 6.16, 29.85], [3.44, 6.16, 29.85], [4.8, 0.25, 29.85], [2.0, 0.25, 29.85], [3.4, 0.25, 27.88], [0.61, 0.25, 27.88], [2.04, 6.16, 27.88], [4.84, 6.16, 27.88]], "relaxed_positions_A": [[1.24, 6.65, 7.03], [1.95, 2.04, 7.39], [0.56, 4.12, 8.03], [2.81, 3.88, 8.29], [2.51, 0.03, 8.03], [0.45, 2.3, 8.65], [0.47, 5.92, 8.52], [0.59, 0.46, 8.96], [2.13, 5.9, 9.53], [4.46, 2.7, 9.63], [1.82, 2.82, 9.95], [4.9, 6.09, 9.97], [3.37, 0.31, 10.79], [0.01, 0.08, 11.17], [5.61, 4.1, 11.25], [3.13, 6.19, 11.12], [3.16, 2.2, 11.15], [3.43, 4.31, 11.57], [4.88, 2.17, 12.28], [1.76, 6.55, 12.44], [4.55, 6.59, 12.64], [2.11, 2.11, 12.79], [0.61, 4.24, 13.53], [2.86, 3.97, 13.91], [2.83, 0.03, 13.91], [0.33, 2.19, 13.91], [0.36, 6.13, 13.91], [0.58, 0.3, 14.29], [2.14, 6.05, 15.03], [4.52, 2.65, 15.18], [1.73, 2.65, 15.42], [4.93, 6.05, 15.56], [3.37, 0.3, 16.31], [0.04, 0.03, 16.69], [0.07, 3.97, 16.69], [3.15, 6.13, 16.69], [3.13, 2.19, 16.69], [3.4, 4.24, 17.07], [4.9, 2.11, 17.81], [1.76, 6.59, 17.96], [4.55, 6.59, 18.2], [2.11, 2.11, 18.34], [0.61, 4.24, 19.08], [2.86, 3.97, 19.47], [2.83, 0.03, 19.47], [0.33, 2.19, 19.47], [0.36, 6.13, 19.47], [0.58, 0.3, 19.85], [2.14, 6.05, 20.59], [4.62, 2.54, 20.92], [1.77, 2.72, 20.87], [4.91, 6.04, 21.13], [3.23, 0.3, 21.86], [-0.09, 0.08, 22.16], [0.03, 4.07, 22.22], [3.03, 6.16, 22.33], [2.94, 2.21, 22.35], [3.39, 4.23, 22.61], [4.14, 1.97, 24.06], [1.4, 6.41, 23.24], [4.32, 6.63, 23.88], [1.3, 2.01, 23.3], [0.02, 4.21, 24.76], [3.3, 4.12, 25.23], [2.88, 0.27, 25.29], [0.3, 2.16, 24.85], [0.37, 6.19, 24.82], [0.47, 0.24, 25.59], [1.99, 5.95, 25.83], [1.95, 2.43, 25.87], [0.64, 2.21, 37.69], [3.44, 2.21, 37.69], [4.85, 4.18, 37.69], [2.05, 4.18, 37.69], [3.45, 4.18, 35.72], [0.66, 4.18, 35.72], [2.04, 2.21, 35.72], [4.83, 2.21, 35.72], [0.64, 2.21, 33.74], [3.44, 2.21, 33.74], [4.85, 4.18, 33.74], [2.05, 4.18, 33.74], [3.44, 4.18, 31.79], [0.67, 4.18, 31.79], [2.04, 2.2, 31.77], [4.84, 2.2, 31.76], [0.66, 2.2, 29.79], [3.41, 2.2, 29.84], [4.87, 4.18, 29.84], [2.05, 4.18, 29.76], [3.52, 4.18, 27.97], [0.6, 4.18, 27.9], [2.08, 2.24, 27.72], [4.76, 2.21, 27.92], [0.67, 6.15, 37.69], [3.46, 6.15, 37.69], [4.82, 0.24, 37.69], [2.03, 0.24, 37.69], [3.42, 0.24, 35.72], [0.63, 0.24, 35.72], [2.07, 6.15, 35.72], [4.86, 6.15, 35.72], [0.67, 6.15, 33.74], [3.46, 6.15, 33.74], [4.82, 0.24, 33.74], [2.03, 0.24, 33.74], [3.42, 0.24, 31.76], [0.64, 0.24, 31.77], [2.07, 6.15, 31.77], [4.87, 6.15, 31.76], [0.69, 6.16, 29.78], [3.44, 6.16, 29.83], [4.86, 0.24, 29.78], [2.0, 0.24, 29.7], [3.45, 0.24, 27.92], [0.55, 0.25, 27.67], [2.11, 6.12, 27.68], [4.79, 6.14, 27.9]], "largest_force_eV_per_A": 0.058}, "notes_on_the_results": {"warnings": ["BiFeO₃'s bare levels, and so the dipole, are those of its partly filled plane, and may be far from a real surface's. So may the line-up, where the crystals hardly bond."]}, "run_times": ["structure search with the learned potential PET-MAD and D3 (118 atoms): 301 s on 16 vCPUs (Intel Xeon).", "r²SCAN+rVV10 potentials and edges of a bulk crystal in our DFT code (10 atoms): 40 s on 16 vCPUs (AMD EPYC).", "HSE06 band edges of a bulk crystal in our DFT code (10 atoms): 28 s on 16 vCPUs (AMD EPYC).", "r²SCAN+rVV10 relaxation of a slab in our DFT code, 9 runs (48 to 118 atoms): 239 to 3,833 s each on 16 vCPUs (AMD EPYC).", "r²SCAN+rVV10 single point of a slab in our DFT code, 3 runs (118 atoms): 450 to 780 s each on 60 vCPUs (AMD EPYC, Intel Xeon).", "r²SCAN+rVV10 single point of a slab in our DFT code, 4 runs (48 to 70 atoms): 160 to 353 s each on 16 vCPUs (AMD EPYC, Intel Xeon)."]}